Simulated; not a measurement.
{"material": "amorphous Si₅₀La₃₀Ta₂₀ oxide", "family": "silicate, aluminate and oxynitride glasses", "design": {"Al": 0, "Mg": 0, "Sr": 0, "La": 30, "Y": 0, "Sc": 0, "Ta": 20, "Ti": 0, "nitrogen": 0}, "nominal_atomic_percent": {"Si": 16.95, "La": 10.17, "Ta": 6.78, "O": 66.1}, "method": "One small cell of this glass, which a learned potential quenched from the melt. r²SCAN in the DFT code relaxed the atoms without spin, in a cell whose volume the potential had set, and HSE06 was run on the result. A gap lies between a cell's highest filled and lowest empty levels at Γ, so tail and defect states count. The formation energy is from the elements' crystals and O₂ and N₂ molecules, with no correction. The quench is many orders of magnitude faster than any real melt's, and the glass has no hydrogen or pores, so a deposited film may be denser or lighter. This composition may crystallise or unmix when it is really melted.", "check_against_measurements": "None of these values has been checked against measurements.", "atoms_in_the_cell": {"La": 9, "O": 54, "Si": 14, "Ta": 5}, "shows_crystalline_order": false, "formation_energy_ev_per_atom": -3.199, "r2scan_gap_ev": 4.205, "hse06_gap_ev": 5.367, "relaxation": {"converged": true, "steps": 9, "energy_change_ev": -0.167, "largest_force_left_ev_per_angstrom": 0.043}, "structure_from_the_learned_potential": {"cubic_cell_side_angstrom": 10.693, "positions_angstrom": {"La": [[10.28, 9.509, 6.62], [7.57, 1.058, 2.628], [6.446, 4.883, 8.541], [4.642, 7.421, 0.934], [5.709, 5.891, 4.485], [0.414, 2.342, 1.662], [7.543, 8.605, 9.171], [3.21, 3.128, 6.969], [1.053, 5.649, 4.001]], "O": [[2.963, 1.034, 7.945], [9.279, 2.8, 3.12], [1.607, 4.957, 6.181], [5.312, 2.798, 8.115], [7.163, 4.403, 3.594], [2.376, 6.839, 2.256], [7.312, 5.593, 6.433], [9.393, 0.634, 5.798], [4.989, 5.076, 10.427], [2.0, 6.578, 8.24], [9.715, 8.815, 0.002], [2.903, 9.291, 1.673], [2.718, 1.221, 2.316], [9.368, 6.611, 1.526], [4.13, 4.117, 4.579], [3.817, 7.679, 5.93], [1.932, 3.623, 3.086], [7.646, 1.729, 7.646], [5.232, 5.606, 2.187], [5.331, 1.512, 3.668], [9.529, 4.996, 4.676], [4.287, 9.929, 4.737], [4.348, 5.362, 7.317], [7.161, 4.183, 0.869], [2.084, 8.602, 4.122], [0.936, 4.168, 8.599], [10.456, 7.474, 5.214], [8.466, 8.109, 7.074], [6.469, 1.091, 0.69], [5.829, 7.98, 2.902], [7.744, 7.429, 4.482], [8.342, 8.886, 2.274], [8.067, 2.851, 5.408], [5.4, 7.255, 8.781], [10.141, 5.994, 7.412], [5.906, 0.244, 8.902], [7.917, 6.397, 9.946], [4.659, 3.177, 1.692], [3.429, 8.994, 8.477], [0.959, 10.042, 8.626], [3.979, 0.361, 0.082], [5.532, 0.874, 6.34], [5.9, 9.247, 0.143], [9.472, 0.656, 1.004], [0.312, 8.587, 2.266], [10.0, 2.733, 7.25], [3.32, 1.661, 5.03], [10.611, 1.984, 9.722], [10.39, 4.309, 0.845], [8.968, 4.075, 9.332], [9.074, 10.382, 8.711], [7.075, 10.074, 4.08], [2.153, 9.725, 6.395], [1.349, 0.256, 0.411]], "Si": [[2.463, 10.224, 8.003], [1.881, 8.33, 2.528], [10.261, 3.245, 8.771], [8.517, 3.804, 4.161], [3.11, 9.007, 5.28], [2.78, 0.156, 1.113], [8.791, 1.928, 6.505], [5.565, 0.119, 10.522], [9.602, 8.213, 1.51], [7.205, 8.609, 3.466], [0.959, 5.48, 7.58], [4.715, 0.769, 4.962], [6.066, 1.42, 7.775], [5.524, 4.431, 1.12]], "Ta": [[3.811, 7.121, 7.794], [8.765, 5.108, 0.376], [3.664, 2.807, 3.305], [10.288, 0.023, 10.097], [8.885, 6.6, 5.957]]}}, "structure_relaxed_by_dft": {"cubic_cell_side_angstrom": 10.693, "positions_angstrom": {"La": [[10.29, 9.555, 6.578], [7.591, 1.051, 2.621], [6.435, 4.888, 8.483], [4.677, 7.423, 0.975], [5.795, 5.909, 4.482], [0.409, 2.369, 1.603], [7.545, 8.582, 9.144], [3.202, 3.109, 6.99], [1.176, 5.616, 4.133]], "O": [[2.903, 1.047, 7.998], [9.314, 2.813, 3.098], [1.645, 4.93, 6.308], [5.298, 2.783, 8.09], [7.289, 4.507, 3.556], [2.471, 6.834, 2.355], [7.354, 5.582, 6.414], [9.406, 0.686, 5.749], [4.968, 5.075, 10.428], [2.045, 6.501, 8.365], [9.653, 8.816, 0.009], [2.892, 9.268, 1.645], [2.721, 1.218, 2.28], [9.224, 6.608, 1.509], [4.056, 4.2, 4.49], [3.703, 7.688, 5.901], [1.87, 3.559, 3.129], [7.628, 1.723, 7.603], [5.327, 5.634, 2.173], [5.336, 1.537, 3.669], [9.626, 4.98, 4.719], [4.266, 9.933, 4.702], [4.383, 5.38, 7.195], [7.132, 4.108, 0.862], [2.024, 8.72, 4.091], [0.889, 4.138, 8.679], [10.544, 7.43, 5.25], [8.534, 8.096, 7.072], [6.447, 1.095, 0.694], [5.883, 7.995, 2.963], [7.838, 7.456, 4.521], [8.383, 8.937, 2.328], [8.06, 2.886, 5.368], [5.371, 7.247, 8.751], [10.157, 5.988, 7.471], [5.907, 0.239, 8.901], [7.877, 6.368, 9.909], [4.619, 3.227, 1.724], [3.385, 8.973, 8.406], [0.929, 10.032, 8.61], [3.974, 0.32, 0.055], [5.516, 0.824, 6.349], [5.944, 9.238, 0.128], [9.468, 0.658, 0.99], [0.325, 8.46, 2.202], [9.948, 2.774, 7.25], [3.35, 1.688, 5.052], [10.566, 1.95, 9.691], [10.35, 4.337, 0.787], [8.9, 4.059, 9.332], [9.055, 10.375, 8.709], [7.099, 10.093, 4.156], [2.13, 9.814, 6.369], [1.328, 0.222, 0.403]], "Si": [[2.436, 10.227, 8.001], [1.893, 8.312, 2.526], [10.198, 3.233, 8.784], [8.595, 3.834, 4.149], [3.06, 9.059, 5.27], [2.772, 0.135, 1.093], [8.773, 1.955, 6.471], [5.573, 0.105, 10.525], [9.565, 8.186, 1.51], [7.256, 8.638, 3.532], [0.958, 5.457, 7.688], [4.734, 0.762, 4.948], [6.058, 1.399, 7.765], [5.511, 4.437, 1.112]], "Ta": [[3.791, 7.092, 7.768], [8.702, 5.092, 0.38], [3.638, 2.815, 3.318], [10.265, 10.692, 10.093], [8.958, 6.594, 5.973]]}}, "run_times": ["a learned potential's quench at 7 K/ps in LAMMPS, 4 melts to a run, 4 runs (401 atoms): 3,290 to 3,663 s each on 4 vCPUs (AMD EPYC).", "a learned potential's quench of 6 small cells in LAMMPS (80 atoms): 187 s on 4 vCPUs (AMD EPYC).", "r²SCAN relaxation, 6 runs (80 to 83 atoms): 44 to 101 s each on 16 vCPUs (AMD EPYC).", "r²SCAN single point, 6 runs (80 to 83 atoms): 10 to 14 s each on 16 vCPUs (AMD EPYC, Intel Xeon).", "HSE06 single point, 6 runs (80 to 83 atoms): 16 to 25 s each on 16 vCPUs (AMD EPYC, Intel Xeon)."]}